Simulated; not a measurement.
{"formula": "Sr2As6O11", "space_group": "P1", "property": "orbital make-up of the electronic states", "method": {"name": "r²SCAN, with Löwdin's projections of the states", "program": "our DFT code", "known_error": "In our tests on 61 crystals, our DFT code and VASP agreed within 0.05 eV on a centre and 1 point on a share nine times in ten, but another choice of orbitals often changes a share by 10 to 60% of itself, and typically moves a centre by 0.1 eV, or by 0.3 for an early metal's d and 0.7 for a metal's p."}, "notes": ["Our DFT code projects the states on free atoms' orbitals, made orthogonal by Löwdin's method, and our own script averages over energy, so counts and shares are approximate.", "A shell's centre is the mean energy of the middle 80% of its filled states, over all its element's atoms, and its marks are the means around their 10% and 90% points. Its count includes its share of the bonds, so a formally empty shell has one too.", "What a shell has below the lowest energy that is counted, as in the 2s bands of N, O and F, is left out, so its count can be short.", "Energies are from the valence-band top, and states are counted down to −12 eV, or −17 for As 4s. A shell may have gaps between its marks, so its centre is a mean and needn't be a level. Weight in a distant band can pull a mark far out, and the centre too.", "The shares of the highest filled and the lowest empty state are means over any states that are degenerate with them. Those within 0.3 eV can differ, since a flatter band nearby can outweigh that state.", "The rest of the states lies in shells that aren't named, such as most elements' outer s, or in no orbital, as between the atoms. Most metals' empty p shells aren't projected on, so their neighbours' counts and shares take in part of that weight.", "The empty d shell of Sr is projected on for the shares, and not for the counts.", "The d shell of Sr is wide enough to take in part of the neighbours' states, so its weight in the filled states can be too high.", "The remaining notes are on the crystal's structure and ground state.", "The gap in r²SCAN is typically 20 to 30% too narrow, by our tests."], "structure": {"cell": {"a": 5.206, "b": 6.895, "c": 8.998, "alpha": 70.06, "beta": 84.93, "gamma": 82.23}, "sites": [["Sr", "1a", 0, 0, 0], ["Sr", "1a", 0.4536, 0.6241, 0.8458], ["As", "1a", 0.0386, 0.9151, 0.5452], ["As", "1a", 0.4752, 0.7053, 0.3458], ["As", "1a", 0.4963, 0.1886, 0.2569], ["As", "1a", 0.5069, 0.1588, 0.7162], ["As", "1a", 0.9704, 0.4447, 0.1708], ["As", "1a", 0.979, 0.4305, 0.6253], ["O", "1a", 0.0127, 0.6357, 0.9973], ["O", "1a", 0.1131, 0.9737, 0.7042], ["O", "1a", 0.2036, 0.7481, 0.2474], ["O", "1a", 0.2275, 0.2472, 0.1308], ["O", "1a", 0.233, 0.3357, 0.7656], ["O", "1a", 0.3563, 0.773, 0.5235], ["O", "1a", 0.5166, 0.9645, 0.893], ["O", "1a", 0.6258, 0.9482, 0.2361], ["O", "1a", 0.7089, 0.3353, 0.1018], ["O", "1a", 0.7331, 0.3168, 0.7689], ["O", "1a", 0.8899, 0.6741, 0.6577]], "relaxed_in": "r²SCAN", "starting_structure": "a guess, made by putting other elements into another crystal's structure, and relaxing or resizing it with learned potentials"}, "values": {"filled_shells": {"As 4s": {"electrons_per_atom": 1.3, "centre_eV": -7.19, "lower_mark_eV": -11.0, "upper_mark_eV": -0.7}, "As 4p": {"electrons_per_atom": 1.8, "centre_eV": -4.03, "lower_mark_eV": -6.8, "upper_mark_eV": -0.9}, "O 2p": {"electrons_per_atom": 5.0, "centre_eV": -3.24, "lower_mark_eV": -7.2, "upper_mark_eV": -1.0}}, "shares_within_0.3_eV_of_the_valence_band_top_percent": {"O 2p": 63, "As 4p": 18, "As 4s": 16, "Sr 4d": 1, "the rest": 3}, "shares_within_0.3_eV_of_the_conduction_band_bottom_percent": {"As 4p": 58, "O 2p": 21, "Sr 4d": 3, "As 4s": 2, "the rest": 16}, "shares_of_the_highest_filled_state_percent": {"O 2p": 61, "As 4p": 18, "As 4s": 17, "Sr 4d": 2, "the rest": 2}, "shares_of_the_lowest_empty_state_percent": {"As 4p": 59, "O 2p": 21, "As 4s": 2, "Sr 4d": 2, "the rest": 16}}, "ground_state": {"method": "r²SCAN", "program": "our DFT code", "energy_above_hull_meV_per_atom": 5, "magnetic_order": "none"}, "run_times": {"this_property": ["Our DFT code, r²SCAN single point with density of states, 2 runs (19 atoms, 60 k-points, 693-point k-mesh for the density of states): 1.8 to 2.2 min each on 16 vCPUs (AMD EPYC).", "Of these, the runs added for the analysis of the shells (methods run: r²SCAN) used 35 vCPU-minutes.", "Of these, the runs added for the analysis of the band edges (methods run: r²SCAN) used 29 vCPU-minutes.", "A calculation may also rest on runs that weren't added for it."]}}